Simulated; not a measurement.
{"series": "Adsorption of SiH2I2 on TiN(111)", "what_changes": "how the surface is ended", "about": "These values are gathered from the members' own records, and the series may have further members that aren't given here. A pair of members is compared in the methods that have both. The methods disagree on it if two put it in opposite orders, each by more than any stated margin, and it's otherwise too close to tell if one is within that margin. Signs are counted likewise. A percentage is null where the mean size is within the margin. Agreement between methods doesn't show that they're right.", "quantities": [{"quantity": "adsorption energy, in eV", "methods_and_checks": ["Plane-wave PAW DFT, with one adsorbate in a periodic slab's cell. A learned potential proposed the poses, r²SCAN+rVV10 relaxed the best, and the other functionals took its lowest structure, which they relaxed again on metals and left as it was elsewhere, so another form may be lower in them. Each value is for the lowest structure found in which the adsorbate stays whole, counted from the clean slab and the free adsorbate, and is negative for binding. A member that reacted in every start, or in effect in its lowest structure, is missing. Reactions weren't searched for and no barrier was calculated, so a member with no remark on a lower product may be only metastable too. Members can also differ in their cell, as each one's coverage shows, and unlike surfaces in their slab's thickness and in how fully they're ended."], "members": [{"member": "TiN(111), with a full layer of NH in the places of the next N", "note": "1.1 per nm²; no bond to the surface; the search also met a lower product of a reaction, at -0.99 eV in r²SCAN+rVV10; its class is unchecked against measurements", "r²SCAN+rVV10": -0.47, "rev-vdW-DF2": -0.43, "vdW-DF2": -0.46}, {"member": "TiN(111), with a full layer of O in the places of the next N", "note": "1.1 per nm²; no bond to the surface; its class is unchecked against measurements", "r²SCAN+rVV10": -0.46, "rev-vdW-DF2": -0.41, "vdW-DF2": -0.46}, {"member": "TiN(111), with a full layer of O in the places of the next N, and H on one O in three", "note": "1.1 per nm²; hydrogen-bonded; its class is unchecked against measurements", "r²SCAN+rVV10": -0.6, "rev-vdW-DF2": -0.55, "vdW-DF2": -0.56}], "agreement": {"margin": 0.05, "all methods": {"on_each_member's_sign": {"agree": 3, "disagree": 0}, "on_each_pair's_order": {"agree": 2, "disagree": 0, "too_close_to_tell": 1}}, "rev-vdW-DF2 against r²SCAN+rVV10": {"on_each_member's_sign": {"agree": 3, "disagree": 0}, "on_each_pair's_order": {"agree": 2, "disagree": 0, "too_close_to_tell": 1}, "mean_difference": 0.0467, "mean_absolute_difference_as_percent_of_the_mean_size": 9.2, "mean_absolute_difference_in_changes_between_members_as_percent_of_their_mean_size": 7.1}, "vdW-DF2 against r²SCAN+rVV10": {"on_each_member's_sign": {"agree": 3, "disagree": 0}, "on_each_pair's_order": {"agree": 2, "disagree": 0, "too_close_to_tell": 1}, "mean_difference": 0.0167, "mean_absolute_difference_as_percent_of_the_mean_size": 3.3, "mean_absolute_difference_in_changes_between_members_as_percent_of_their_mean_size": 28.6}}}]}